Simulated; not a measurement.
{"property": "segregation of a dopant, solute or vacancy to a planar fault", "host": "GaSb", "host_structure": "zinc-blende", "fault": "intrinsic stacking fault on (1 1 1)", "guest": "Mg on a site of Ga, at a charge of −1", "series": ["Guests on sites of Ga at the intrinsic stacking fault on (1 1 1) in zinc-blende GaSb"], "definition": "A segregation energy is that of the cell with the guest at a site, less that with it at the reference, 13.7 Å from the fault's middle. A negative one means that the fault binds the guest. The cell has a uniform background of opposite charge, and no free carriers. The record is for this charge alone, which needn't be the stable one. The fault is polar: in r²SCAN an electron's potential energy steps by −0.018 eV across it, as the height rises towards the cation face. So a negative guest lies 0.018 eV higher anywhere below the fault, until free carriers screen the step. Its energies are shifted to count from the crystal on the other side, with the repeated cell's own field taken out. Every method takes r²SCAN's step, so they agree more than they otherwise would.", "method": "r²SCAN, with plane waves and PAW, in a fixed periodic cell of 192 sites, in which the faults lie 28 Å apart and the guest 15.0 Å from its images. The learned potential PET-MAD, which knows no charge, relaxed 20 starts, with the guest or its neighbours pushed off each site. r²SCAN relaxed every atom, from each ideal site, shaken and without symmetry. The plane waves faded out smoothly about a cutoff of 360 eV, with Gaussian smearing of 0.01 eV, and energies are taken to zero width. The k-mesh was 2×2×1, shifted off Γ. The DFT code's search for lower electronic states ran on each final structure, and included magnetic ones. HSE06 and PBEsol repeated the main sites as single points on r²SCAN's structures, at 300 and 300 eV. The structures were scaled by 0.997 for PBEsol, which brings the pure host to that functional's own volume. There is no spin–orbit coupling, and no vibration or temperature. Neighbours are listed out to 3.24 Å, or to 1.22 times the nearest one's distance if that is more.", "known_errors": "No segregation energy has been checked against a measurement. Wider or longer cells moved ten guests' energies by 0.003 eV (3%) on average, and at most by 0.019. A search with about three times the starts, and harder shakes, changed one of 32 cases drawn at random by over 0.01 eV: an interstitial H, by 0.08. None of those guests had a lone pair.", "segregation_energy_on_the_site_nearest_the_fault's_middle_eV": {"r2SCAN": -0.027, "HSE06": -0.024, "PBEsol": -0.025}, "agreement": "The methods agree on the sign. They span 0.003, or 12% of their mean size.", "sites": [{"height_ang": 0.45, "segregation_energy_eV": {"r2SCAN": -0.027, "HSE06": -0.024, "PBEsol": -0.025}, "r2SCAN": {"without_the_guest": {"stacking": "hexagonal", "neighbours_ang": "3 Sb at 2.658, 1 Sb at 2.669", "bader_charge_e": 0.38}, "neighbours_ang": "3 Sb at 2.748, 1 Sb at 2.755", "move_off_the_site_ang": 0.0, "bader_charge_e": 1.54, "gap_on_a_mesh_that_misses_the_band_edges_eV": 0.97}}, {"height_ang": -3.12, "segregation_energy_eV": {"r2SCAN": -0.007, "HSE06": -0.006, "PBEsol": -0.005}, "r2SCAN": {"without_the_guest": {"stacking": "hexagonal", "neighbours_ang": "3 Sb at 2.656, 1 Sb at 2.670", "bader_charge_e": 0.38}, "neighbours_ang": "3 Sb at 2.741, 1 Sb at 2.749", "move_off_the_site_ang": 0.01, "bader_charge_e": 1.54, "gap_on_a_mesh_that_misses_the_band_edges_eV": 0.99}}, {"height_ang": 4.0, "segregation_energy_eV": {"r2SCAN": -0.008}, "r2SCAN": {"without_the_guest": {"stacking": "cubic", "neighbours_ang": "4 Sb at 2.656", "bader_charge_e": 0.38}, "neighbours_ang": "4 Sb at 2.743", "move_off_the_site_ang": 0.01, "bader_charge_e": 1.54, "gap_on_a_mesh_that_misses_the_band_edges_eV": 0.99}}, {"height_ang": 11.08, "segregation_energy_eV": {"r2SCAN": -0.001}, "r2SCAN": {"without_the_guest": {"stacking": "cubic", "neighbours_ang": "4 Sb at 2.655", "bader_charge_e": 0.38}, "neighbours_ang": "4 Sb at 2.739", "move_off_the_site_ang": 0.0, "bader_charge_e": 1.54, "gap_on_a_mesh_that_misses_the_band_edges_eV": 1.06}}, {"height_ang": -13.74, "role": "the reference", "stands_at_eV": 0.018, "r2SCAN": {"without_the_guest": {"stacking": "cubic", "neighbours_ang": "4 Sb at 2.655", "bader_charge_e": 0.38}, "neighbours_ang": "4 Sb at 2.738", "move_off_the_site_ang": 0.0, "bader_charge_e": 1.54, "gap_on_a_mesh_that_misses_the_band_edges_eV": 1.07}}], "clean_fault_r2SCAN": {"energy_mJ_per_m2": 48.8, "expansion_along_the_normal_ang": 0.031, "volume_for_each_site_ang3": 28.86}, "perfect_crystal_r2SCAN": {"space_group": "F-43m (216)", "unstrained_cell_to_which_the_indices_refer": {"a_ang": 6.132, "b_ang": 6.132, "c_ang": 6.132, "alpha": 90.0, "beta": 90.0, "gamma": 90.0}, "bulk_modulus_at_fixed_shape_and_sites_GPa": 54, "unstrained_gap_eV": 0.42}, "structures_r2SCAN": {"about": "The atoms are those nearest the guest, in Å from it, with z along the fault's normal.", "cell_ang": [[13.009, -7.511, 0.0], [0.0, 15.021, 0.0], [0.0, 0.0, 28.356]], "at_a_height_of_0.45_ang": ["Mg 0.000 0.000 0.000", "Sb -2.240 -1.293 -0.925", "Sb 0.001 2.587 -0.925", "Sb 2.241 -1.293 -0.925", "Sb 0.002 0.001 2.755", "Ga 2.207 -3.757 -0.024", "Ga 2.150 3.791 -0.024", "Ga 4.358 -0.033 -0.024", "Ga -2.209 -3.757 -0.025", "Ga -4.358 -0.034 -0.025", "Ga -2.150 3.790 -0.024", "Ga -2.154 -1.243 3.590", "Ga 0.003 2.492 3.590", "Ga 2.159 -1.243 3.591", "Ga -2.197 -1.268 -3.561", "Ga 0.001 2.538 -3.561", "Ga 2.198 -1.267 -3.561", "Sb 0.000 0.001 -4.414"], "at_the_reference": ["Mg 0.000 0.000 0.000", "Sb 2.234 1.290 -0.915", "Sb -0.001 -2.580 -0.916", "Sb -2.234 1.290 -0.915", "Sb -0.001 0.001 2.741", "Ga -2.157 -1.245 3.570", "Ga 2.157 -1.244 3.571", "Ga 2.151 -3.786 -0.024", "Ga 0.000 2.491 3.570", "Ga 2.203 3.757 -0.025", "Ga 4.354 0.030 -0.024", "Ga -2.152 -3.786 -0.025", "Ga -4.355 0.030 -0.025", "Ga -2.204 3.757 -0.025", "Ga 2.202 1.272 -3.539", "Ga 0.000 -2.543 -3.539", "Ga -2.203 1.272 -3.539"]}, "run_times": ["r²SCAN relaxation of the perfect crystal, in the DFT code (2 atoms): 9 s on 8 vCPUs (AMD EPYC).", "r²SCAN relaxation of a fault, with single points of it and of the perfect crystal, in the DFT code, 2 runs (16 to 28 atoms): 70 to 165 s each on 16 vCPUs (AMD EPYC).", "a search of a guest's sites and forms on the learned potential PET-MAD (192 atoms): 92 s on 16 vCPUs (AMD EPYC).", "r²SCAN runs of the wide cell without a guest, in the DFT code, 2 runs (192 atoms): 26 to 234 s each on 16 vCPUs (AMD EPYC).", "r²SCAN relaxation and single point of a guest at one site, in the DFT code, 5 runs (192 atoms): 402 to 441 s each on 16 vCPUs (AMD EPYC).", "HSE06 single points on r²SCAN's structures, in the DFT code (192 atoms): 4,132 s on 32 vCPUs (Intel Xeon).", "PBEsol search for the perfect crystal's volume, in the DFT code (2 atoms): 5 s on 8 vCPUs (AMD EPYC).", "PBEsol single points on r²SCAN's structures, in the DFT code, 3 runs (192 atoms): 231 to 570 s each on 16 vCPUs (Intel Xeon 6975P-C)."]}